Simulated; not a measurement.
{"title": "Ordered monolayers of R–SH (R = phenyl) on bare Pt(111)", "method": "Plane-wave PAW DFT in VASP 6.6.1, at 0 K with no vibrations. rev-vdW-DF2 relaxed the structures, and r²SCAN+rVV10, optB88-vdW and BEEF-vdW are single points on those. The three vdW-DFs use VASP's recommended PAW datasets at 500 eV, and r²SCAN+rVV10 harder ones at 600 eV. The single points have real-space projectors, a dipole correction and on a metal a finer mesh of k-points than the relaxations. Smearing is Gaussian, of 0.15 eV on a metal and otherwise 0.03, and energies are extrapolated to none. At each density, rigid molecules with extended chains were packed from random starts, the learned potential PET-MAD-S with D3 relaxed and varied the best of those, and DFT relaxed the lowest few. The free molecule is the lowest of up to four conformers, with its chain extended. Further searches started with a ring lying flat on the face, and at each density also with an upright molecule beside it. That one had to stay bound to the face.", "known_errors": "This kind of calculation missed our marks against measured monolayers, each of which was compared at its measured density, or else at the one with the lowest energy per molecule. For 33 layers the change of work function was off by 0.5 to 0.6 eV (69 to 87%, by the functional), mostly too negative, which is about as poor as guessing one value. Only 8 of those were measured from a clean face, and there rev-vdW-DF2 was off by 0.4 eV (56%). The tilts of 22 were off by 23° (109%), mostly too large. The thicknesses of 13 were off by 18%, and the densities of 18 by 19%, both mostly too small. The energies are unchecked. A second, harder search of 55 random layers found a packing over 0.1 eV lower for 3 of them, by up to 0.3 eV (16%). It moved their changes of work function, which depend strongly on the packing, by about 0.14 eV (12%) on average, and by up to 1.6 eV. Finer k-points moved 16 layers' energies by at most 0.02 eV (0.3% on average). The layer is a perfect crystal with at most three molecules in its cell, on a flat face. So small a cell can space the heads unevenly, which overstates a layer's crowding. A real layer has disordered chains, domains and pinholes, and may rebuild the face, as thiolates do on Cu, Ag and Au by binding adatoms. The search started from the stated form of the head, with acidic protons free to move, so another form may be lower. No barrier to forming the layer, or to its falling apart, was calculated. The energies leave out the entropy that a gas loses on binding, and any solvent, so they don't by themselves say which density forms. ", "face": {"name": "bare Pt(111)", "made": "The slab was cut from the bulk crystal, with 4 atomic layers. The lowest 2 are held at the bulk's places. It keeps the lattice constants of r²SCAN+rVV10, and was relaxed again in each layer's own cell."}, "molecule": {"formula": "C₆H₆S", "smiles": "Sc1ccccc1", "R": "phenyl"}, "equation": "R–SH → RS* + ½ H₂", "notation": "* marks what is on the face, and a negative energy is downhill from the clean face and the gas. A tilt is from the face's normal, and the thickness runs from the clean face's highest atom to each molecule's highest, both other than H, and is averaged over the cell's molecules. The change of work function is that of the vacuum level over the face, against that under the slab.", "layers": [{"molecules_per_nm²": 5.0, "area_per_molecule_Å²": 20.0, "molecules_in_the_cell": 2, "k_points": "5×9", "energy_of_the_equation_per_molecule_eV": {"rev-vdW-DF2": -1.52, "r²SCAN+rVV10": -1.68, "optB88-vdW": -1.57, "BEEF-vdW": -0.88}, "energy_per_area_in_rev-vdW-DF2_eV_per_nm²": -7.6, "change_of_work_function_eV": {"rev-vdW-DF2": -2.47, "r²SCAN+rVV10": -2.46, "optB88-vdW": -2.43, "BEEF-vdW": -2.28}, "work_function_of_the_clean_slab_eV": {"rev-vdW-DF2": 5.96, "r²SCAN+rVV10": 5.83, "optB88-vdW": 5.98, "BEEF-vdW": 5.92}, "tilt_of_each_tail_degrees": [31, 31], "thickness_Å": 5.7, "each_molecule's_bonds_to_the_face_Å": ["S–Pt 2.30, S–Pt 2.37", "S–Pt 2.30, S–Pt 2.35, S–Pt 2.92"], "packings_relaxed_with_the_potential": 69, "DFT's_other_packings_above_it_eV_per_molecule": [0.03, 0.05]}, {"molecules_per_nm²": 4.28, "area_per_molecule_Å²": 23.4, "molecules_in_the_cell": 2, "k_points": "4×9", "energy_of_the_equation_per_molecule_eV": {"rev-vdW-DF2": -1.64, "r²SCAN+rVV10": -1.82, "optB88-vdW": -1.68, "BEEF-vdW": -1.05}, "energy_per_area_in_rev-vdW-DF2_eV_per_nm²": -7.0, "change_of_work_function_eV": {"rev-vdW-DF2": -2.23, "r²SCAN+rVV10": -2.23, "optB88-vdW": -2.18, "BEEF-vdW": -2.05}, "work_function_of_the_clean_slab_eV": {"rev-vdW-DF2": 5.99, "r²SCAN+rVV10": 5.84, "optB88-vdW": 5.99, "BEEF-vdW": 5.92}, "tilt_of_each_tail_degrees": [38, 27], "thickness_Å": 5.6, "each_molecule's_bonds_to_the_face_Å": ["S–Pt 2.32, S–Pt 2.34", "S–Pt 2.31, S–Pt 2.32, S–Pt 2.78"], "packings_relaxed_with_the_potential": 57, "DFT's_other_packings_above_it_eV_per_molecule": [0.04, 0.05, 0.13]}, {"molecules_per_nm²": 3.75, "area_per_molecule_Å²": 26.7, "molecules_in_the_cell": 1, "k_points": "8×9", "energy_of_the_equation_per_molecule_eV": {"rev-vdW-DF2": -1.79, "r²SCAN+rVV10": -1.99, "optB88-vdW": -1.83, "BEEF-vdW": -1.22}, "energy_per_area_in_rev-vdW-DF2_eV_per_nm²": -6.7, "change_of_work_function_eV": {"rev-vdW-DF2": -1.97, "r²SCAN+rVV10": -1.95, "optB88-vdW": -1.93, "BEEF-vdW": -1.8}, "work_function_of_the_clean_slab_eV": {"rev-vdW-DF2": 5.98, "r²SCAN+rVV10": 5.85, "optB88-vdW": 6.0, "BEEF-vdW": 5.93}, "tilt_of_each_tail_degrees": [40], "thickness_Å": 5.2, "each_molecule's_bonds_to_the_face_Å": ["S–Pt 2.31, S–Pt 2.32, S–Pt 2.91"], "packings_relaxed_with_the_potential": 52, "DFT's_other_packings_above_it_eV_per_molecule": [0.09, 0.12, 0.15, 0.17]}], "between_the_densities": {"molecules_per_nm²_with_the_lowest_energy_per_molecule": {"rev-vdW-DF2": 3.75, "r²SCAN+rVV10": 3.75, "optB88-vdW": 3.75, "BEEF-vdW": 3.75}, "one_density_is_within_0.05_eV_of_the_lowest_in_every_method": true, "energy_of_each_added_molecule_eV": {"from 3.75 to 4.28 per nm²": {"rev-vdW-DF2": -0.5, "r²SCAN+rVV10": -0.6, "optB88-vdW": -0.6, "BEEF-vdW": 0.1}, "from 4.28 to 5.00 per nm²": {"rev-vdW-DF2": -0.8, "r²SCAN+rVV10": -0.9, "optB88-vdW": -0.9, "BEEF-vdW": 0.2}}, "note": "An added molecule's energy is a small difference between two layers, which magnifies their errors several times."}, "structure_of_one_layer": {"molecules_per_nm²": 4.28, "cell_Å": [[-9.715, -2.404, 0.0], [0.0, -4.807, 0.0], [0.0, 0.0, 30.0]], "atoms_Å": ["Pt -2.78 -3.21 1.00 held", "Pt -1.39 -4.01 3.27 held", "Pt -0.03 0.00 5.54", "Pt -8.46 -3.33 7.94", "Pt 0.00 -3.21 1.00 held", "Pt -8.33 -6.41 3.27 held", "Pt -6.98 -2.42 5.51", "Pt -5.71 -3.28 7.77", "Pt -1.39 -0.80 1.00 held", "Pt 0.00 -1.60 3.27 held", "Pt -8.38 -4.78 5.58", "Pt -7.05 -5.68 7.79", "Pt -6.94 -5.61 1.00 held", "Pt -5.55 -1.60 3.27 held", "Pt -4.17 -2.41 5.54", "Pt -2.95 -3.33 8.01", "Pt -8.33 -3.21 1.00 held", "Pt -6.94 -4.01 3.27 held", "Pt -5.55 -4.86 5.55", "Pt -4.35 -5.69 7.96", "Pt -5.55 -3.21 1.00 held", "Pt -4.16 -4.01 3.27 held", "Pt -2.82 -4.78 5.60", "Pt -1.52 -0.86 7.79", "Pt -4.16 -5.61 1.00 held", "Pt -2.78 -1.60 3.27 held", "Pt -1.40 -2.44 5.60", "Pt -0.20 -3.25 7.98", "S -3.38 -1.94 9.81", "C -4.46 -2.63 11.07", "C -5.31 -3.74 10.93", "C -6.01 -4.22 12.04", "C -5.88 -3.60 13.29", "C -5.03 -2.50 13.43", "C -4.32 -2.02 12.33", "H -5.40 -4.25 9.97", "H -6.63 -5.11 11.92", "H -6.43 -3.99 14.15", "H -4.92 -2.01 14.40", "H -3.65 -1.17 12.43", "S -8.78 -6.69 9.71", "C -9.80 -7.33 11.04", "C -10.88 -6.59 11.55", "C -11.41 -6.93 12.79", "C -10.87 -7.99 13.53", "C -9.82 -8.74 13.00", "C -9.30 -8.43 11.75", "H -11.26 -5.74 10.98", "H -12.24 -6.34 13.19", "H -11.28 -8.23 14.51", "H -9.42 -9.59 13.56", "H -8.48 -9.01 11.32"]}, "run_times": ["rev-vdW-DF2 relaxation of a molecule in VASP, with the learned potential PET-MAD-S choosing the steps (13 atoms): 258 s on 32 vCPUs (AMD EPYC).", "single points of a molecule in VASP, in rev-vdW-DF2, optB88-vdW, BEEF-vdW (13 atoms): 193 s on 32 vCPUs (AMD EPYC).", "single points of a molecule in VASP, in r²SCAN+rVV10 (13 atoms): 223 s on 32 vCPUs (AMD EPYC).", "rev-vdW-DF2 relaxation of a molecule in VASP, with the learned potential PET-MAD-S choosing the steps (2 atoms): 160 s on 8 vCPUs (AMD EPYC).", "single points of a molecule in VASP, in rev-vdW-DF2, optB88-vdW, BEEF-vdW (2 atoms): 206 s on 8 vCPUs (AMD EPYC).", "single points of a molecule in VASP, in r²SCAN+rVV10 (2 atoms): 183 s on 8 vCPUs (AMD EPYC).", "search over packings with the learned potential PET-MAD-S and D3, 5 runs (48 to 56 atoms): 191 to 497 s each on 32 vCPUs (AMD EPYC, Intel Xeon).", "rev-vdW-DF2 relaxation in VASP, with the learned potential PET-MAD-S choosing the steps, 17 runs (16 to 48 atoms): 672 to 4,618 s each on 16 vCPUs (AMD EPYC, Intel Xeon).", "single points in VASP, in rev-vdW-DF2, optB88-vdW, BEEF-vdW, 11 runs (16 to 48 atoms): 1,152 to 4,095 s each on 16 vCPUs (AMD EPYC, Intel Xeon).", "single points in VASP, in r²SCAN+rVV10, 6 runs (16 to 52 atoms): 1,641 to 3,993 s each on 32 vCPUs (AMD EPYC, Intel Xeon).", "single points in VASP, in rev-vdW-DF2, with spin, 2 runs (28 to 48 atoms): 520 to 1,583 s each on 16 vCPUs (AMD EPYC).", "rev-vdW-DF2 relaxation in VASP, with the learned potential PET-MAD-S choosing the steps, 5 runs (52 to 56 atoms): 785 to 3,796 s each on 32 vCPUs (AMD EPYC, Intel Xeon).", "single points in VASP, in rev-vdW-DF2, optB88-vdW, BEEF-vdW, 3 runs (52 to 56 atoms): 2,687 to 3,051 s each on 32 vCPUs (AMD EPYC).", "single points in VASP, in rev-vdW-DF2, with spin (52 atoms): 1,186 s on 32 vCPUs (AMD EPYC).", "search over packings with the learned potential PET-MAD-S and D3, 2 runs (28 atoms): 109 to 135 s each on 16 vCPUs (AMD EPYC)."]}